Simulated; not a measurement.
{"series": "The size of Mn on a site of Al in crystals with a gap, at the charge 0", "what_changes": "the host", "about": "These values are gathered from the members' own records, and the series may have further members that aren't given here. A pair of members is compared in the methods that have both. The methods disagree on it if two put it in opposite orders, each by more than any stated margin, and it's otherwise too close to tell if one is within that margin. Signs are counted likewise. A percentage is null where the mean size is within the margin. Agreement between methods doesn't show that they're right.", "quantities": [{"quantity": "the relaxation volume, in Å³", "methods_and_checks": ["Plane-wave PAW DFT, from supercells' stresses, with each method on its own lattice. Against measurements, and as a share of their mean size, HSE06 missed the volumes of 12 dopants in Si, Ge, GaAs and diamond by 20% on average, the pressure shifts of 16 levels in Si, Ge, GaAs and InP by 19%, and the traceless dipoles of 6 defects in Si and diamond by 26%, with every clear sign right. Most of those levels' shifts are largely the band's own. No other host was checked, and so no oxide or nitride."], "members": [{"member": "rhombohedral LaAlO3", "HSE06": 6.2, "DD-r²SCAN": 6.2, "r²SCAN": 6.2}, {"member": "wurtzite AlN", "HSE06": 2.8, "DD-r²SCAN": 3.0, "r²SCAN": 2.7}, {"member": "zinc-blende AlAs", "HSE06": 4.2, "DD-r²SCAN": 3.7, "r²SCAN": 1.9}, {"member": "α-Al2O3", "HSE06": 4.0, "DD-r²SCAN": 4.0, "r²SCAN": 4.0}], "agreement": {"margin": 0.7, "all methods": {"on_each_member's_sign": {"agree": 4, "disagree": 0}, "on_each_pair's_order": {"agree": 4, "disagree": 1, "too_close_to_tell": 1}}, "DD-r²SCAN against HSE06": {"on_each_member's_sign": {"agree": 4, "disagree": 0}, "on_each_pair's_order": {"agree": 4, "disagree": 0, "too_close_to_tell": 2}, "mean_difference": -0.075, "mean_absolute_difference_as_percent_of_the_mean_size": 4.1, "mean_absolute_difference_in_changes_between_members_as_percent_of_their_mean_size": 20.2}, "r²SCAN against HSE06": {"on_each_member's_sign": {"agree": 4, "disagree": 0}, "on_each_pair's_order": {"agree": 4, "disagree": 1, "too_close_to_tell": 1}, "mean_difference": -0.6, "mean_absolute_difference_as_percent_of_the_mean_size": 14.0, "mean_absolute_difference_in_changes_between_members_as_percent_of_their_mean_size": 67.3}}}]}